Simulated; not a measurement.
{"formula": "Bi4MnTe7", "space_group": "C2/m", "property": "band gap", "method": {"name": "HSE06, without phonons or spin–orbit coupling", "program": "dft", "known_error": "In our tests on 44 magnetic insulators of 3d metals, HSE06 missed the measured gap, mostly an edge of absorption, by 0.7 eV on average, and was usually too wide."}, "notes": ["Whether the gap is direct is judged in the zone of the magnetic cell, which is twice as large as the crystal's primitive cell and folds its bands.", "Spin–orbit coupling, which is left out, may narrow or close this gap.", "In our tests on 266 insulators with bismuth, it took 0.45 eV off the gap in the median, and up to 1.7.", "HSE06 with spin–orbit coupling isn't set up here for magnets.", "The remaining notes are on the crystal's structure and ground state.", "A non-collinear magnetic order, of which none was calculated, may be lower.", "The ground state's band edges weren't searched for again with spin–orbit coupling, so its gap with that may be too wide. The ground state's two gaps alone don't show whether spin–orbit coupling has inverted the bands.", "r²SCAN+rVV10 can choose the wrong magnetic order, or give one to a crystal that really has none."], "values": {"band_gap_eV": 1.17, "gap_type": "indirect", "least_direct_gap_eV": 1.23, "band_gap_with_spin_orbit_eV": null}, "structure": {"cell": {"a": 14.332, "b": 4.37, "c": 13.321, "beta": 105.26}, "sites": [["Bi", "4i", 0.1246, 0, 0.4314], ["Bi", "4i", 0.323, 0, 0.1575], ["Mn", "2a", 0, 0, 0], ["Te", "2d", 0, 0.5, 0.5], ["Te", "4i", 0.0244, 0, 0.7993], ["Te", "4i", 0.26, 0, 0.6491], ["Te", "4i", 0.3515, 0, 0.9464]], "relaxed_in": "r²SCAN+rVV10", "starting_structure": "a guess, made by putting other elements into another crystal's structure, and relaxing or resizing it with learned potentials"}, "ground_state": {"method": "r²SCAN+rVV10", "program": "dft", "energy_above_hull_meV_per_atom": 40, "band_gap_eV": 0.91, "band_gap_with_spin_orbit_eV": 0.08, "magnetic_order": "antiferromagnetic"}, "run_times": {"this_property": ["HSE06 single point with band energies (24 atoms, 15 k-points, bands at 9 k-points, spin-polarised): 91 s on 32 vCPUs (AMD EPYC).", "PBEsol+U single point (24 atoms, 5 k-points, spin-polarised): 15 s on 4 vCPUs (AMD EPYC).", "HSE06 single point (24 atoms, 15 k-points, spin-polarised): 41 s on 32 vCPUs (AMD EPYC).", "Together these used 71 vCPU-minutes."]}}